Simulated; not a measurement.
{"material": "Fm-3m Ag(111) on R3c BiAlO₃(11-20)", "family": "metals on semiconductors and insulators", "design": {"substrate": "BiAlO3", "film": "Ag", "fit": 1}, "method": "One abrupt interface between two stoichiometric slabs in vacuum, at 0 K, with the film strained to the substrate. Indices are on the axes of each space group's standard setting. Each crystal was relaxed beforehand in r²SCAN+rVV10 in VASP. The learned potential PET-MAD ranked its faces and endings, and with D3 chose the arrangement, and but for magnetic metals and some other magnets set the film's thinning and inner displacements and each slab's far face, which DFT holds as they are. r²SCAN+rVV10 in our DFT code (PAW, 480 eV, dipole correction) relaxed up to 6 Å on each side of the interface, and the same atoms of each slab alone, for up to three pairs of endings. The values are those of the pair with the highest work of separation less the cost of its two cuts, which is the potential's less what the bare slabs gain in DFT. That pair's bare substrate is then looked up in a table, made once beforehand, of the slabs that this library's calculations relaxed for the same cut of that face. The lowest in the same cell and on the same k-mesh is taken, unless one on another mesh, or in a smaller cell that tiles this one, is clearly lower. Any with more paired anions is passed over. The table's slab is run as it stands, in this cell and on this k-mesh, and here it's 0.30 J/m² lower than the search's own. So the work of separation, the substrate's bare levels and the dipole are that slab's. The bare film is the search's own, and may not be its lowest. The field that carries the joined cell's band edges to the interface is still fitted with the search's own slab. Band edges are those of the unstrained bulk crystals in HSE06, plus any spin–orbit shift, lined up by the atoms' potentials in each slab's middle, and followed to the interface along any field there. The spin–orbit shifts of BiAlO₃ are HSE06's own, on that build. They're how far the whole zone's edges move, against the mean potential, when the coupling is turned on.", "check_against_measurements": {"summary": "The barriers were compared with published measurements on 249 pairs, whatever face was measured and with a pair's two barriers related by its measured gap, and were 0.45 eV off for electrons and 0.53 for holes (root mean square), with the largest misses on wide gaps. Their differences between two substrates under one metal beat predicting none, though for electrons only narrowly without the gaps of over 5 eV, but those between two metals on one substrate didn't: they were 0.44 eV off against 0.38, though 70% of those measured at 0.2 eV or more had the right sign. The works were compared with those of 62 pairs, mostly from liquid drops on ceramics or glass and then raised by 28% (the median by which the solid metals' calculated surface energies exceed their liquids' measured surface tensions), and were 0.76 J/m² too high on average, most of all on nitrides, SiC and diamond, and their differences were worse than predicting none (1.04 against 0.54 J/m²). The dipole is unchecked. Where two metals' barriers were calculated to differ by 0.65 eV or more, the measured difference was typically a third of that, so a ranking of metals is the calculation's, and may not hold in real contacts. The 25 electron barriers that were calculated at 0.6 eV or less, with 1.5 eV or more for holes, were 0.5 eV too low on average. About a fifth of the library was added after this comparison: most of its magnets, ordered alloys and semimetals, every crystal of over 24 atoms, and those with Pr, Nd or a noble gas. Eleven electron barriers with those metals, seven of them Cr's, were then 0.77 eV off, or 0.43 without Cr on BN, which was 2.2 eV too low. Three more were stopped unfinished.", "properties": {"electron barrier": {"bar": "missed, with an error in a change of substrate of 0.63 eV, against a bar of 0.40 and 1.31 for predicting no change", "least_change_taken_as_resolved": "0.65 eV"}, "hole barrier": {"bar": "missed, with an error in a change of substrate of 0.80 eV, against a bar of 0.40 and 1.71 for predicting no change", "least_change_taken_as_resolved": "0.8 eV"}}, "failed": {"a barrier's change between two metals on one substrate": "an error of 0.44 eV, against a bar of 0.40 and 0.38 for predicting no change", "work of separation": "an error in a change of 1.04 J/m², against a bar of 0.45 and 0.54 for predicting no change"}}, "known_limit": "Against measurements of liquid metals on crystals with a gap, this method's works of separation did worse than predicting no change. They are those of ideal, clean faces, and can be many times the measured ones, above all on diamond, SiC and nitrides. Our DFT code often warns that a k-mesh, which is shifted off Γ, lacks the crystal's symmetry. For 107 bulk crystals with that warning, the HSE06 gaps were within 0.1 eV of VASP's. Its effect on the slabs is untested.", "warnings": ["Nothing tests how far the two crystals would react in time, or whether this interface could be grown. Other faces, endings or oxygen contents can give very different values."], "caution": "Some of these results are doubtful; see the notes after them.", "substrate": {"formula": "BiAlO3", "space_group": "R3c", "lattice_lengths_A": [5.351, 5.351, 13.242], "face": "(11-20)", "cells_in_the_ending": 1, "outer_planes_before_relaxing": "O₂, Bi₂Al₂O at 1.4 Å, O at 1.7 Å, O₄ at 2.8 Å (the cut goes through a plane of O₄, and leaves it partly filled, with O₂)", "on_the_relaxed_bare_face": "each element's outermost atom lies at a depth of 0.0 Å for Bi, 0.5 Å for O and 1.8 Å for Al", "hse06_gap_eV": 3.56, "r2scan_rvv10_gap_without_spin_orbit_coupling_eV": 3.33, "spin_orbit_coupling_included": true, "bare_ionisation_energy_eV": null, "bare_electron_affinity_eV": null}, "film": {"formula": "Ag", "space_group": "Fm-3m", "lattice_lengths_A": [4.083, 4.083, 4.083], "face": "(111)", "cells_in_the_ending": 1, "outer_planes_before_relaxing": "Ag, Ag at 2.4 Å", "note": "The lattice lengths are the unstrained crystal's, and the bare levels the strained film's.", "bare_work_function_eV": 4.47}, "fit": "11 cells of Ag(111) on 2 of BiAlO₃(11-20), with [21-3] along [2-201], in 81.8 Å² and 195 atoms; the film is strained by +4.6% and −1.4% in the plane and −1.0% along its normal", "values": {"electron_barrier_eV": 0.77, "hole_barrier_eV": 2.78, "work_of_separation_J_per_m2": null, "shortest_distance_across_A": 2.18, "interface_dipole_eV": null}, "standard_errors": {}, "definitions": {"electron_barrier_eV": "The substrate's conduction edge less the Fermi level.", "hole_barrier_eV": "The Fermi level less the substrate's valence edge.", "work_of_separation_J_per_m2": "The energy to part the interface into two relaxed slabs, with the film still strained.", "shortest_distance_across_A": "The shortest distance between an atom of the substrate and one of the film.", "interface_dipole_eV": "How far joining raises the film's levels against the substrate's, from where a common vacuum level puts them."}, "search": ["BiAlO₃ ends, before relaxing and in one cell of its face, in O₂, Bi₂Al₂O at 1.4 Å, O at 1.7 Å, O₄ at 2.8 Å (the cut goes through a plane of O₄, and leaves it partly filled, with O₂)"], "other_endings": ["with BiAlO₃ ending in O₂, Bi₂Al₂O at 1.4 Å, O at 1.6 Å, O₄ at 2.7 Å (the cut goes through a plane of O₄, and leaves it partly filled, with O₂), the search's own cells rank 0.08 J/m² behind in the same DFT, and that pair was taken no further", "with BiAlO₃ ending in O₂, Bi₂Al₂O at 1.2 Å, O at 1.5 Å, O₄ at 2.6 Å (the cut goes through a plane of O₄, and leaves it partly filled, with O₂), the search's own cells rank 0.08 J/m² behind in the same DFT, and that pair was taken no further"], "bonding": "shortest distance across 2.18 Å (Ag–O, the film's atom first); contacts within 1.17 times their covalent radii and 0.7 Å of both atoms' shortest: Ag–O 4.9 per nm² at 2.18–2.42 Å, Ag–Bi 4.9 per nm² at 2.85–3.23 Å", "structure": {"cell_A": [[0.073, 7.593, 0.0], [-10.776, 0.0, 0.0], [0.0, 0.0, 43.2]], "symbols": "O O O Bi Bi Al Al O O O O O O Bi Bi Al Al O O O O O O Bi Bi Al Al O O O O O O Bi Bi Al Al O O O O O O Bi Bi Al Al O O O O O O Bi Bi Al Al O O O O O O Bi Bi Al Al O O O O O O Bi Bi Al Al O O O O O O Bi Bi Al Al O O O O O O Bi Bi Al Al O O O O O O Bi Bi Al Al O O O O O O Bi Bi Al Al O O O O O O Bi Bi Al Al O O O O O O Bi Bi Al Al O O O Ag Ag Ag Ag Ag Ag Ag Ag Ag Ag Ag Ag Ag Ag Ag Ag Ag Ag Ag Ag Ag Ag Ag Ag Ag Ag Ag Ag Ag Ag Ag Ag Ag Ag Ag Ag Ag Ag Ag Ag Ag Ag Ag Ag Ag Ag Ag Ag Ag Ag Ag Ag Ag Ag Ag", "substrate_atoms": 140, "positions_from_the_learned_potential_A": [[-3.87, 5.85, 6.89], [-3.3, 2.39, 6.71], [-2.07, 0.11, 7.56], [-5.22, 0.0, 7.95], [-4.5, 3.89, 7.5], [-2.49, 6.04, 8.14], [-2.37, 1.84, 8.09], [-2.56, 4.23, 8.41], [-0.86, 1.93, 9.09], [-3.69, 6.45, 9.42], [-0.87, 6.17, 9.21], [-3.57, 1.91, 9.46], [-4.83, 4.07, 10.41], [-2.62, 3.93, 10.71], [-2.71, 0.22, 10.85], [-5.13, 2.15, 10.58], [-5.05, 5.93, 10.66], [-4.99, 0.29, 11.01], [-3.47, 5.86, 11.9], [-0.99, 2.4, 11.95], [-3.66, 2.33, 12.05], [-0.77, 5.86, 12.18], [-2.24, 0.26, 13.16], [-5.33, 0.04, 13.37], [-5.29, 3.84, 13.37], [-2.33, 5.91, 13.37], [-2.36, 2.12, 13.37], [-2.2, 4.06, 13.58], [-0.81, 2.07, 14.56], [-3.68, 6.17, 14.64], [-0.98, 6.17, 14.77], [-3.5, 2.07, 14.86], [-4.89, 4.06, 15.83], [-2.59, 3.84, 16.04], [-2.63, 0.04, 16.04], [-5.06, 2.12, 16.04], [-5.02, 5.91, 16.04], [-4.93, 0.26, 16.26], [-3.46, 5.86, 17.23], [-1.02, 2.37, 17.32], [-3.71, 2.37, 17.45], [-0.77, 5.86, 17.53], [-2.24, 0.26, 18.51], [-5.33, 0.04, 18.72], [-5.29, 3.84, 18.72], [-2.33, 5.91, 18.72], [-2.36, 2.12, 18.72], [-2.2, 4.06, 18.93], [-0.86, 2.06, 20.01], [-3.65, 6.13, 20.01], [-0.96, 6.17, 20.18], [-3.55, 2.08, 20.16], [-4.9, 4.07, 21.22], [-2.63, 3.95, 21.26], [-2.63, 0.14, 21.32], [-5.04, 2.11, 21.45], [-5.01, 5.96, 21.47], [-4.85, 0.26, 21.68], [-3.43, 5.73, 22.54], [-0.78, 2.31, 22.97], [-3.6, 2.46, 22.71], [-0.68, 5.8, 23.05], [-2.43, 0.25, 23.74], [-4.59, 0.25, 24.49], [-5.17, 4.0, 24.07], [-2.3, 5.85, 23.92], [-2.35, 2.2, 23.95], [-1.98, 4.03, 24.42], [-3.49, 6.1, 25.27], [-3.46, 1.94, 25.36], [-9.26, 5.85, 6.89], [-8.69, 2.39, 6.71], [-7.46, 0.11, 7.56], [-10.6, 0.0, 7.95], [-9.89, 3.89, 7.5], [-7.88, 6.04, 8.14], [-7.76, 1.84, 8.09], [-7.94, 4.23, 8.41], [-6.25, 1.93, 9.09], [-9.08, 6.45, 9.42], [-6.26, 6.17, 9.21], [-8.95, 1.91, 9.46], [-10.22, 4.07, 10.41], [-8.01, 3.93, 10.71], [-8.09, 0.22, 10.85], [-10.52, 2.15, 10.58], [-10.44, 5.93, 10.66], [-10.37, 0.29, 11.01], [-8.86, 5.86, 11.9], [-6.38, 2.4, 11.95], [-9.05, 2.33, 12.05], [-6.16, 5.86, 12.18], [-7.62, 0.26, 13.16], [-10.71, 0.04, 13.37], [-10.68, 3.84, 13.37], [-7.72, 5.91, 13.37], [-7.75, 2.12, 13.37], [-7.59, 4.06, 13.58], [-6.19, 2.07, 14.56], [-9.06, 6.17, 14.64], [-6.37, 6.17, 14.77], [-8.89, 2.07, 14.86], [-10.28, 4.06, 15.83], [-7.98, 3.84, 16.04], [-8.02, 0.04, 16.04], [-10.45, 2.12, 16.04], [-10.41, 5.91, 16.04], [-10.32, 0.26, 16.26], [-8.85, 5.86, 17.23], [-6.41, 2.37, 17.32], [-9.1, 2.37, 17.45], [-6.16, 5.86, 17.53], [-7.62, 0.26, 18.51], [-10.71, 0.04, 18.72], [-10.68, 3.84, 18.72], [-7.72, 5.91, 18.72], [-7.75, 2.12, 18.72], [-7.59, 4.06, 18.93], [-6.25, 2.06, 20.01], [-9.03, 6.14, 20.02], [-6.35, 6.17, 20.18], [-8.94, 2.06, 20.14], [-10.29, 4.07, 21.2], [-8.01, 3.96, 21.25], [-8.02, 0.15, 21.31], [-10.42, 2.12, 21.44], [-10.41, 5.96, 21.47], [-10.23, 0.26, 21.69], [-8.81, 5.73, 22.56], [-6.2, 2.32, 22.96], [-8.96, 2.48, 22.64], [-6.06, 5.79, 23.08], [-7.83, 0.26, 23.78], [-10.02, 0.21, 24.46], [-10.55, 3.97, 24.09], [-7.69, 5.86, 23.95], [-7.76, 2.19, 23.94], [-7.36, 4.02, 24.48], [-8.88, 6.09, 25.29], [-9.08, 2.04, 25.17], [-10.21, 2.84, 36.49], [-1.08, 2.45, 34.17], [-0.75, 4.13, 31.86], [-10.23, 3.08, 29.56], [-1.06, 2.71, 27.24], [-7.28, 2.15, 36.49], [-8.93, 1.76, 34.17], [-8.6, 3.44, 31.86], [-7.3, 2.38, 29.55], [-8.95, 2.0, 27.35], [-4.35, 1.46, 36.49], [-6.0, 1.07, 34.17], [-5.66, 2.75, 31.86], [-4.38, 1.68, 29.56], [-6.05, 1.27, 27.23], [-0.39, 5.6, 36.49], [-2.04, 5.21, 34.17], [-1.7, 6.9, 31.86], [-0.43, 5.81, 29.55], [-2.04, 5.41, 27.18], [-8.23, 4.91, 36.49], [-9.88, 4.52, 34.17], [-9.55, 6.21, 31.86], [-8.24, 5.11, 29.51], [-9.95, 4.81, 27.21], [-5.3, 4.22, 36.49], [-6.95, 3.83, 34.17], [-6.62, 5.51, 31.86], [-5.33, 4.43, 29.5], [-6.94, 4.01, 27.12], [-2.37, 3.53, 36.49], [-4.02, 3.14, 34.17], [-3.68, 4.82, 31.86], [-2.42, 3.76, 29.51], [-4.1, 3.37, 27.2], [-1.42, 0.77, 36.49], [-3.06, 0.38, 34.17], [-2.73, 2.06, 31.86], [-1.45, 1.02, 29.6], [-3.03, 0.61, 27.32], [-9.26, 0.08, 36.49], [-0.06, 7.28, 34.17], [-10.57, 1.37, 31.86], [-9.27, 0.28, 29.56], [-0.17, 7.55, 27.31], [-6.25, 6.98, 36.49], [-7.9, 6.59, 34.17], [-7.64, 0.68, 31.86], [-6.28, 7.19, 29.54], [-7.85, 6.79, 27.26], [-3.32, 6.29, 36.49], [-4.97, 5.9, 34.17], [-4.64, 7.59, 31.86], [-3.34, 6.51, 29.53], [-5.03, 6.13, 27.24]], "relaxed_positions_A": [[-3.87, 5.85, 6.89], [-3.3, 2.39, 6.71], [-2.07, 0.11, 7.56], [-5.22, 0.0, 7.95], [-4.5, 3.89, 7.5], [-2.49, 6.04, 8.14], [-2.37, 1.84, 8.09], [-2.56, 4.23, 8.41], [-0.86, 1.93, 9.09], [-3.69, 6.45, 9.42], [-0.87, 6.17, 9.21], [-3.57, 1.91, 9.46], [-4.83, 4.07, 10.41], [-2.62, 3.93, 10.71], [-2.71, 0.22, 10.85], [-5.13, 2.15, 10.58], [-5.05, 5.93, 10.66], [-4.99, 0.29, 11.01], [-3.47, 5.86, 11.9], [-0.99, 2.4, 11.95], [-3.66, 2.33, 12.05], [-0.77, 5.86, 12.18], [-2.24, 0.26, 13.16], [-5.33, 0.04, 13.37], [-5.29, 3.84, 13.37], [-2.33, 5.91, 13.37], [-2.36, 2.12, 13.37], [-2.2, 4.06, 13.58], [-0.81, 2.07, 14.56], [-3.68, 6.17, 14.64], [-0.98, 6.17, 14.77], [-3.5, 2.07, 14.86], [-4.89, 4.06, 15.83], [-2.59, 3.84, 16.04], [-2.63, 0.04, 16.04], [-5.06, 2.12, 16.04], [-5.02, 5.91, 16.04], [-4.93, 0.26, 16.26], [-3.46, 5.86, 17.23], [-1.02, 2.37, 17.32], [-3.71, 2.37, 17.45], [-0.77, 5.86, 17.53], [-2.24, 0.26, 18.51], [-5.33, 0.04, 18.72], [-5.29, 3.84, 18.72], [-2.33, 5.91, 18.72], [-2.36, 2.12, 18.72], [-2.2, 4.06, 18.93], [-0.86, 2.08, 19.98], [-3.69, 6.15, 19.96], [-0.99, 6.17, 20.16], [-3.56, 2.08, 20.14], [-4.91, 4.07, 21.18], [-2.64, 3.93, 21.27], [-2.67, 0.14, 21.36], [-5.07, 2.11, 21.44], [-5.04, 5.96, 21.45], [-4.89, 0.25, 21.61], [-3.43, 5.76, 22.49], [-0.82, 2.34, 22.95], [-3.61, 2.44, 22.66], [-0.7, 5.76, 23.04], [-2.37, 0.24, 23.73], [-4.79, 0.26, 24.6], [-5.24, 4.0, 24.09], [-2.35, 5.91, 23.91], [-2.4, 2.14, 23.94], [-2.04, 4.03, 24.4], [-3.57, 6.1, 25.24], [-3.53, 1.92, 25.35], [-9.26, 5.85, 6.89], [-8.69, 2.39, 6.71], [-7.46, 0.11, 7.56], [-10.6, 0.0, 7.95], [-9.89, 3.89, 7.5], [-7.88, 6.04, 8.14], [-7.76, 1.84, 8.09], [-7.94, 4.23, 8.41], [-6.25, 1.93, 9.09], [-9.08, 6.45, 9.42], [-6.26, 6.17, 9.21], [-8.95, 1.91, 9.46], [-10.22, 4.07, 10.41], [-8.01, 3.93, 10.71], [-8.09, 0.22, 10.85], [-10.52, 2.15, 10.58], [-10.44, 5.93, 10.66], [-10.37, 0.29, 11.01], [-8.86, 5.86, 11.9], [-6.38, 2.4, 11.95], [-9.05, 2.33, 12.05], [-6.16, 5.86, 12.18], [-7.62, 0.26, 13.16], [-10.71, 0.04, 13.37], [-10.68, 3.84, 13.37], [-7.72, 5.91, 13.37], [-7.75, 2.12, 13.37], [-7.59, 4.06, 13.58], [-6.19, 2.07, 14.56], [-9.06, 6.17, 14.64], [-6.37, 6.17, 14.77], [-8.89, 2.07, 14.86], [-10.28, 4.06, 15.83], [-7.98, 3.84, 16.04], [-8.02, 0.04, 16.04], [-10.45, 2.12, 16.04], [-10.41, 5.91, 16.04], [-10.32, 0.26, 16.26], [-8.85, 5.86, 17.23], [-6.41, 2.37, 17.32], [-9.1, 2.37, 17.45], [-6.16, 5.86, 17.53], [-7.62, 0.26, 18.51], [-10.71, 0.04, 18.72], [-10.68, 3.84, 18.72], [-7.72, 5.91, 18.72], [-7.75, 2.12, 18.72], [-7.59, 4.06, 18.93], [-6.25, 2.07, 19.98], [-9.07, 6.15, 19.97], [-6.37, 6.17, 20.15], [-8.95, 2.07, 20.12], [-10.3, 4.08, 21.17], [-8.03, 3.94, 21.26], [-8.06, 0.15, 21.36], [-10.45, 2.11, 21.44], [-10.43, 5.96, 21.46], [-10.27, 0.26, 21.6], [-8.82, 5.76, 22.51], [-6.23, 2.37, 22.93], [-8.97, 2.44, 22.61], [-6.09, 5.75, 23.05], [-7.73, 0.24, 23.75], [-10.22, 0.2, 24.57], [-10.63, 3.97, 24.13], [-7.73, 5.92, 23.93], [-7.8, 2.13, 23.92], [-7.4, 4.03, 24.48], [-8.93, 6.11, 25.28], [-9.1, 1.98, 25.17], [-10.27, 2.8, 36.46], [-1.14, 2.41, 34.14], [-0.81, 4.1, 31.83], [-10.29, 3.07, 29.54], [-1.11, 2.71, 27.2], [-7.34, 2.11, 36.46], [-8.99, 1.72, 34.14], [-8.65, 3.41, 31.83], [-7.35, 2.36, 29.52], [-9.0, 2.01, 27.34], [-4.4, 1.42, 36.46], [-6.05, 1.03, 34.14], [-5.72, 2.72, 31.83], [-4.43, 1.66, 29.54], [-6.08, 1.26, 27.2], [-0.45, 5.57, 36.46], [-2.1, 5.17, 34.14], [-1.76, 6.86, 31.83], [-0.49, 5.81, 29.52], [-2.09, 5.41, 27.13], [-8.29, 4.88, 36.46], [-9.94, 4.48, 34.14], [-9.61, 6.17, 31.83], [-8.31, 5.1, 29.49], [-9.99, 4.8, 27.19], [-5.36, 4.19, 36.46], [-7.01, 3.79, 34.14], [-6.67, 5.48, 31.83], [-5.38, 4.42, 29.48], [-7.0, 4.01, 27.1], [-2.43, 3.5, 36.46], [-4.07, 3.1, 34.14], [-3.74, 4.79, 31.83], [-2.48, 3.75, 29.48], [-4.14, 3.37, 27.18], [-1.47, 0.73, 36.46], [-3.12, 0.34, 34.14], [-2.79, 2.03, 31.83], [-1.5, 1.01, 29.57], [-3.06, 0.63, 27.3], [-9.32, 0.04, 36.46], [-0.12, 7.25, 34.14], [-10.63, 1.34, 31.83], [-9.33, 0.26, 29.54], [-0.23, 7.55, 27.29], [-6.31, 6.95, 36.46], [-7.96, 6.56, 34.14], [-7.7, 0.65, 31.83], [-6.34, 7.18, 29.53], [-7.9, 6.8, 27.23], [-3.38, 6.26, 36.46], [-5.03, 5.86, 34.14], [-4.7, 7.55, 31.83], [-3.39, 6.5, 29.51], [-5.08, 6.12, 27.22]], "largest_force_eV_per_A": 0.134}, "notes_on_the_results": {"warnings": ["BiAlO₃'s bare levels, and so the dipole, are those of its partly filled plane, and may be far from a real surface's. So may the line-up, where the crystals hardly bond.", "Alone, the slab of BiAlO₃ has rearranged, moving an atom of Bi by 2.2 Å. Its bare levels are that slab's, and the work is measured against it.", "The method joins the film to the table's slab again only where under 0.5 J/m² of work is left, so this joined cell is the search's own, and may not be the lowest. A lower one would have a higher work, and could have another line-up and dipole.", "The comparison with measurements had each search's own bare slabs and joined cell, so it doesn't test a work that is found this way.", "The comparison with measurements had no search of the whole zone, and took every spin–orbit shift from r²SCAN, so it doesn't test how the edges of BiAlO₃ are found here."], "why_null": "Values of bare_ionisation_energy_eV, bare_electron_affinity_eV, work_of_separation_J_per_m2 and interface_dipole_eV that aren't known to be sound are left out."}, "run_times": ["structure search with the learned potential PET-MAD and D3 (195 atoms): 699 s on 16 vCPUs (Intel Xeon).", "r²SCAN+rVV10 potentials and edges of a bulk crystal in our DFT code (10 atoms): 5 s on 16 vCPUs (AMD EPYC).", "HSE06 band edges of a bulk crystal in our DFT code (10 atoms): 10 s on 16 vCPUs (AMD EPYC).", "r²SCAN+rVV10 relaxation of a slab in our DFT code, 7 runs (55 to 195 atoms): 45 to 1,906 s each on 16 vCPUs (AMD EPYC, Intel Xeon).", "r²SCAN+rVV10 single point of a slab in our DFT code, 3 runs (195 atoms): 245 to 336 s each on 60 vCPUs (AMD EPYC).", "r²SCAN+rVV10 single point of a slab in our DFT code, 4 runs (55 to 140 atoms): 58 to 159 s each on 16 vCPUs (AMD EPYC, Intel Xeon).", "r²SCAN+rVV10 single point of the table's slab in our DFT code (140 atoms): 170 s on 16 vCPUs (AMD EPYC).", "HSE06 band edges of BiAlO₃, at listed points and over the zone, in our DFT code (10 atoms): 27 s on 16 vCPUs (AMD EPYC).", "HSE06 band edges of BiAlO₃ over the zone, without and with spin–orbit coupling, each started from r²SCAN, in our DFT code (10 atoms): 549 s on 16 vCPUs (Intel Xeon)."]}